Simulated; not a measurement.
{"material": "Cmcm HfGe₂(010) on Pmc2₁ AlGaN₂(100) [wurtzite (11-20)]", "family": "metals on semiconductors and insulators", "design": {"substrate": "AlGaN2", "film": "HfGe2", "fit": 1}, "method": "One abrupt interface between two stoichiometric slabs in vacuum, at 0 K, with the film strained to the substrate. Indices are on the axes of each space group's standard setting. Each crystal was relaxed beforehand in r²SCAN+rVV10 in VASP. The learned potential PET-MAD ranked its faces and endings, and with D3 chose the arrangement, and but for magnetic metals and some other magnets set the film's thinning and inner displacements and each slab's far face, which DFT holds as they are. r²SCAN+rVV10 in our DFT code (PAW, 480 eV, dipole correction) relaxed up to 6 Å on each side of the interface, and the same atoms of each slab alone, for up to three pairs of endings. The values are those of the pair with the highest work of separation less the cost of its two cuts, which is the potential's less what the bare slabs gain in DFT. Band edges are those of the unstrained bulk crystals in HSE06, plus any spin–orbit shift from r²SCAN in VASP, lined up by the atoms' potentials in each slab's middle, and followed to the interface along any field there.", "check_against_measurements": {"summary": "The barriers were compared with published measurements on 249 pairs, whatever face was measured and with a pair's two barriers related by its measured gap, and were 0.45 eV off for electrons and 0.53 for holes (root mean square), with the largest misses on wide gaps. Their differences between two substrates under one metal beat predicting none, though for electrons only narrowly without the gaps of over 5 eV, but those between two metals on one substrate didn't: they were 0.44 eV off against 0.38, though 70% of those measured at 0.2 eV or more had the right sign. The works were compared with those of 62 pairs, mostly from liquid drops on ceramics or glass and then raised by 28% (the median by which the solid metals' calculated surface energies exceed their liquids' measured surface tensions), and were 0.76 J/m² too high on average, most of all on nitrides, SiC and diamond, and their differences were worse than predicting none (1.04 against 0.54 J/m²). The dipole is unchecked. Where two metals' barriers were calculated to differ by 0.65 eV or more, the measured difference was typically a third of that, so a ranking of metals is the calculation's, and may not hold in real contacts. The 25 electron barriers that were calculated at 0.6 eV or less, with 1.5 eV or more for holes, were 0.5 eV too low on average. About a fifth of the library was added after this comparison: most of its magnets, ordered alloys and semimetals, every crystal of over 24 atoms, and those with Pr, Nd or a noble gas. Eleven electron barriers with those metals, seven of them Cr's, were then 0.77 eV off, or 0.43 without Cr on BN, which was 2.2 eV too low. Three more were stopped unfinished.", "properties": {"electron barrier": {"bar": "missed, with an error in a change of substrate of 0.63 eV, against a bar of 0.40 and 1.31 for predicting no change", "least_change_taken_as_resolved": "0.65 eV"}, "hole barrier": {"bar": "missed, with an error in a change of substrate of 0.80 eV, against a bar of 0.40 and 1.71 for predicting no change", "least_change_taken_as_resolved": "0.8 eV"}}, "failed": {"a barrier's change between two metals on one substrate": "an error of 0.44 eV, against a bar of 0.40 and 0.38 for predicting no change", "work of separation": "an error in a change of 1.04 J/m², against a bar of 0.45 and 0.54 for predicting no change"}}, "known_limit": "Against measurements of liquid metals on crystals with a gap, this method's works of separation did worse than predicting no change. They are those of ideal, clean faces, and can be many times the measured ones, above all on diamond, SiC and nitrides.", "warnings": ["Under this face, AlGaN₂'s ordered cell has planes with unlike shares of Ga and Al, where a random alloy's are alike. So its bare levels and the values belong to this ordering and ending, and needn't be the alloy's.", "AlGaN₂ is a small ordered cell, which stands for a crystal whose mixed atoms are usually disordered. Its gap and band edges may differ from a random one's by a few tenths of an eV.", "Nothing tests how far the two crystals would react in time, or whether this interface could be grown. Other faces, endings or oxygen contents can give very different values."], "caution": "Some of these results are doubtful; see the notes after them.", "substrate": {"formula": "AlGaN2", "space_group": "Pmc2_1", "lattice_lengths_A": [3.141, 5.435, 5.088], "face": "(100)", "cells_in_the_ending": 1, "outer_planes_before_relaxing": "Ga₂N₂, Al₂N₂ at 1.6 Å", "on_the_relaxed_bare_face": "each element's outermost atom lies at a depth of 0.0 Å for N, 0.2 Å for Ga and 1.5 Å for Al", "hse06_gap_eV": 4.39, "r2scan_rvv10_gap_without_spin_orbit_coupling_eV": 3.55, "spin_orbit_coupling_included": true, "bare_ionisation_energy_eV": 6.97, "bare_electron_affinity_eV": 2.58}, "film": {"formula": "HfGe2", "space_group": "Cmcm", "lattice_lengths_A": [3.78, 14.938, 3.733], "face": "(010)", "cells_in_the_ending": 1, "outer_planes_before_relaxing": "Hf, Ge at 0.7 Å, Ge at 2.5 Å", "on_the_relaxed_bare_face": "each element's outermost atom lies at a depth of 0.0 Å for Ge and 0.7 Å for Hf", "note": "The lattice lengths are the unstrained crystal's, and the bare levels the strained film's.", "bare_work_function_eV": 4.42}, "fit": "2 cells of HfGe₂(010) on 1 of AlGaN₂(100), with [10-1] along [001], in 27.7 Å² and 72 atoms; the film is strained by +2.4% and −4.3% in the plane and +1.2% along its normal", "values": {"electron_barrier_eV": 1.11, "hole_barrier_eV": 3.27, "work_of_separation_J_per_m2": 2.65, "shortest_distance_across_A": 2.13, "interface_dipole_eV": 0.72}, "standard_errors": {"work_of_separation_J_per_m2": 0.05, "electron_barrier_eV": 0.05, "hole_barrier_eV": 0.05, "interface_dipole_eV": 0.19, "shortest_distance_across_A": 0.03}, "definitions": {"electron_barrier_eV": "The substrate's conduction edge less the Fermi level.", "hole_barrier_eV": "The Fermi level less the substrate's valence edge.", "work_of_separation_J_per_m2": "The energy to part the interface into two relaxed slabs, with the film still strained.", "shortest_distance_across_A": "The shortest distance between an atom of the substrate and one of the film.", "interface_dipole_eV": "How far joining raises the film's levels against the substrate's, from where a common vacuum level puts them.", "standard_errors": "Rough allowances for tied endings, a field in a slab, charge in r²SCAN's bands or a semimetal's gap on the k-mesh. They aren't statistical, and leave out the method's own error."}, "search": ["the learned potential PET-MAD, with D3's dispersion, relaxed 32 placings of 4 pairs of endings, and has a work of separation of 2.75 J/m² for this one", "AlGaN₂ ends, before relaxing and in one cell of its face, in Ga₂N₂, Al₂N₂ at 1.6 Å", "HfGe₂ ends, before relaxing and in one cell of its face, in Hf, Ge at 0.7 Å, Ge at 2.5 Å", "AlGaN₂'s indices are on its ordered cell's axes, and its (100) is the (11-20) face of its parent wurtzite"], "other_endings": ["in the same DFT with AlGaN₂ ending in Al₂N₂, Ga₂N₂ at 1.6 Å, which ranks 0.09 J/m² behind: electron barrier 1.02 eV, hole barrier 3.37 eV, dipole +1.10 eV and work of separation 2.56 J/m², with a bare ionisation energy of 6.69 eV for AlGaN₂ and Hf–N nearest across (its joined cell's furthest atom, of Ge, moved 0.35 Å; less sure, for a rearranged bare slab)", "in the same DFT with HfGe₂ ending in Ge₂, Hf at 2.2 Å, Ge at 2.9 Å, which ranks 1.07 J/m² behind: electron barrier 1.14 eV, hole barrier 3.25 eV, dipole +1.48 eV and work of separation 1.98 J/m², with a bare work function of 5.20 eV for HfGe₂ and Ge–N nearest across (its joined cell's furthest atom, of Ge, moved 0.23 Å)", "another pair of endings ties with the first, in this ranking or in the potential's alone, so its values could have come first"], "bonding": "shortest distance across 2.13 Å (Hf–N, the film's atom first); contacts within 1.17 times their covalent radii and 0.7 Å of both atoms' shortest: Hf–N 7.2 per nm² at 2.13–2.17 Å, Ge–Ga 7.2 per nm² at 2.58–2.67 Å, Hf–Ga 3.6 per nm² at 2.87 Å", "structure": {"cell_A": [[5.088, 0.0, 0.0], [0.0, 5.435, 0.0], [0.0, 0.0, 46.08]], "symbols": "Al Al N N Ga Ga N N Al Al N N Ga Ga N N Al Al N N Ga Ga N N Al Al N N Ga Ga N N Al Al N N Ga Ga N N Al Al N N Ga Ga N N Ge Ge Hf Ge Ge Hf Ge Ge Hf Ge Ge Hf Ge Ge Hf Ge Ge Hf Ge Ge Hf Ge Ge Hf", "substrate_atoms": 48, "positions_from_the_learned_potential_A": [[2.45, 3.44, 7.26], [4.99, 1.99, 7.25], [0.69, 3.59, 7.04], [3.23, 1.84, 7.04], [0.01, 4.53, 8.56], [2.55, 0.9, 8.56], [3.14, 4.5, 8.61], [0.6, 0.94, 8.61], [2.55, 3.61, 10.2], [0.0, 1.82, 10.2], [0.65, 3.59, 10.17], [3.19, 1.84, 10.17], [0.0, 4.52, 11.75], [2.55, 0.91, 11.75], [3.13, 4.49, 11.75], [0.59, 0.94, 11.75], [2.54, 3.62, 13.32], [5.09, 1.82, 13.32], [0.66, 3.58, 13.32], [3.2, 1.85, 13.32], [5.09, 4.52, 14.89], [2.54, 0.92, 14.89], [3.12, 4.49, 14.89], [0.58, 0.94, 14.89], [2.54, 3.62, 16.46], [5.09, 1.82, 16.46], [0.66, 3.58, 16.46], [3.2, 1.85, 16.46], [5.09, 4.52, 18.03], [2.54, 0.92, 18.03], [3.12, 4.49, 18.03], [0.58, 0.94, 18.03], [2.54, 3.62, 19.58], [5.08, 1.82, 19.58], [0.65, 3.58, 19.61], [3.19, 1.85, 19.61], [5.08, 4.53, 21.14], [2.53, 0.9, 21.14], [3.12, 4.49, 21.17], [0.58, 0.95, 21.17], [2.54, 3.61, 22.72], [5.08, 1.83, 22.72], [0.65, 3.58, 22.75], [3.19, 1.85, 22.75], [5.07, 4.55, 24.23], [2.52, 0.88, 24.23], [3.14, 4.49, 24.25], [0.59, 0.94, 24.25], [4.51, 2.82, 39.04], [4.51, 0.11, 39.03], [3.24, 1.46, 36.74], [0.7, 1.46, 36.29], [1.97, 2.82, 34.44], [4.51, 2.82, 33.7], [0.7, 1.46, 31.54], [3.24, 1.46, 31.54], [4.51, 0.09, 29.39], [4.51, 2.81, 28.66], [3.14, 1.47, 26.77], [3.14, 4.15, 26.37], [1.97, 0.1, 39.04], [1.97, 2.82, 39.03], [0.7, 4.17, 36.74], [3.24, 4.17, 36.29], [4.51, 0.1, 34.44], [1.97, 0.1, 33.7], [3.24, 4.18, 31.54], [0.7, 4.17, 31.54], [1.97, 2.8, 29.4], [1.96, 0.1, 28.63], [0.6, 4.13, 26.79], [0.59, 1.42, 26.34]], "relaxed_positions_A": [[2.45, 3.44, 7.26], [4.99, 1.99, 7.25], [0.69, 3.59, 7.04], [3.23, 1.84, 7.04], [0.01, 4.53, 8.56], [2.55, 0.9, 8.56], [3.14, 4.5, 8.61], [0.6, 0.94, 8.61], [2.55, 3.61, 10.2], [0.0, 1.82, 10.2], [0.65, 3.59, 10.17], [3.19, 1.84, 10.17], [0.0, 4.52, 11.75], [2.55, 0.91, 11.75], [3.13, 4.49, 11.75], [0.59, 0.94, 11.75], [2.54, 3.62, 13.32], [5.09, 1.82, 13.32], [0.66, 3.58, 13.32], [3.2, 1.85, 13.32], [5.09, 4.52, 14.89], [2.54, 0.92, 14.89], [3.12, 4.49, 14.89], [0.58, 0.94, 14.89], [2.54, 3.62, 16.46], [5.09, 1.82, 16.46], [0.66, 3.58, 16.46], [3.2, 1.85, 16.46], [5.09, 4.52, 18.03], [2.54, 0.92, 18.03], [3.12, 4.49, 18.03], [0.58, 0.94, 18.03], [2.54, 3.61, 19.6], [5.09, 1.81, 19.6], [0.65, 3.58, 19.6], [3.19, 1.85, 19.6], [5.08, 4.51, 21.17], [2.53, 0.9, 21.17], [3.12, 4.48, 21.17], [0.58, 0.93, 21.16], [2.55, 3.61, 22.74], [5.08, 1.79, 22.74], [0.66, 3.55, 22.73], [3.2, 1.85, 22.74], [5.11, 4.47, 24.29], [2.53, 0.91, 24.27], [3.15, 4.51, 24.25], [0.58, 0.9, 24.26], [4.58, 2.97, 39.2], [4.58, 0.26, 39.18], [3.31, 1.6, 36.9], [0.77, 1.6, 36.45], [2.04, 2.97, 34.6], [4.58, 2.97, 33.86], [0.77, 1.61, 31.7], [3.31, 1.6, 31.7], [4.59, 0.21, 29.53], [4.55, 2.92, 28.77], [3.18, 1.53, 26.68], [3.17, 4.21, 26.36], [2.04, 0.25, 39.2], [2.04, 2.97, 39.18], [0.77, 4.32, 36.9], [3.31, 4.32, 36.45], [4.58, 0.25, 34.6], [2.04, 0.25, 33.86], [3.31, 4.32, 31.7], [0.77, 4.32, 31.7], [2.01, 2.96, 29.54], [2.05, 0.25, 28.74], [0.64, 4.19, 26.88], [0.64, 1.47, 26.35]], "largest_force_eV_per_A": 0.053}, "notes_on_the_results": {"warnings": ["Alone, the slab of HfGe₂ has rearranged, moving an atom of Ge by 1.3 Å. Its bare levels are that slab's, and the work is measured against it."]}, "run_times": ["structure search with the learned potential PET-MAD and D3 (72 atoms): 213 s on 16 vCPUs (AMD EPYC).", "r²SCAN+rVV10 potentials and edges of a bulk crystal in our DFT code (8 atoms): 5 s on 16 vCPUs (AMD EPYC).", "HSE06 band edges of a bulk crystal in our DFT code (8 atoms): 7 s on 16 vCPUs (AMD EPYC).", "r²SCAN+rVV10 relaxation of a slab in our DFT code, 7 runs (24 to 72 atoms): 31 to 361 s each on 16 vCPUs (AMD EPYC).", "r²SCAN+rVV10 single point of a slab in our DFT code, 7 runs (24 to 72 atoms): 26 to 103 s each on 16 vCPUs (AMD EPYC)."]}